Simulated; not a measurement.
{"formula": "Sr3Cu11", "space_group": "Immm", "property": "plasma frequency and Fermi velocity", "method": {"name": "r²SCAN", "program": "The DFT code and BoltzTraP2 26.3.1", "known_error": "In our tests on 28 metals, its plasma frequencies missed the measured ones by 13% in the median and were mostly too high, most of all in the magnets Fe and FeSn, at 1.7 and 2.6 times the measured."}, "notes": ["BoltzTraP2 interpolated the bands from 980 irreducible k-points. The sums over the Fermi surface are at 300 K, without spin–orbit coupling. The plasma frequency is Drude's, unscreened. All electrons are taken to have one mean free path λ, which isn't calculated. Correlations that make electrons heavier are left out."], "caution": "The crystal's structure or ground state is in some doubt; see the notes after the results.", "structure": {"cell": {"a": 4.127, "b": 9.978, "c": 12.256}, "sites": [["Sr", "2a", 0, 0, 0], ["Sr", "4i", 0, 0, 0.307], ["Cu", "2d", 0.5, 0, 0.5], ["Cu", "4h", 0, 0.2218, 0.5], ["Cu", "8l", 0, 0.2831, 0.1038], ["Cu", "8l", 0, 0.2938, 0.3044]], "relaxed_in": "r²SCAN", "starting_structure": "a guess, made by putting other elements into a known structure and scaling its cell"}, "values": {"plasma_frequency_eV": 4.44, "rms_fermi_velocity_1e5_m_per_s": 6.31, "resistivity_times_mean_free_path_1e-16_ohm_m2": 16.7, "lowest_plasma_frequency_eV": 3.22, "highest_plasma_frequency_eV": 4.99, "resistivity_times_mean_free_path_along_best_axis_1e-16_ohm_m2": 13.8, "resistivity_times_mean_free_path_along_worst_axis_1e-16_ohm_m2": 27.9}, "ground_state": {"method": "r²SCAN", "program": "dft", "energy_above_hull_meV_per_atom": 40, "magnetic_order": "none"}, "notes_on_the_results": {"notes": ["The plasma frequency is 4.99 eV along c, 4.89 along a and 3.22 along b, with a root mean square of 4.44. On their own k-mesh, these sums have 0.34 states per eV and atom at the Fermi level.", "The resistivity times λ is 13.8 × 10⁻¹⁶ Ω m² along c, 13.9 along a and 27.9 along b, with a harmonic mean of 16.7.", "The remaining notes are on the crystal's structure and ground state.", "The crystal's relaxation moved far from the starting structure."]}, "run_times": {"this_property": ["r²SCAN single point with band energies, 8 runs (14 atoms, 192 k-points): from 11 s (bands at 60 k-points) to 39 s (bands at 320 k-points) on 16 vCPUs, summing to 3.2 min.", "BoltzTraP2, band interpolation and Boltzmann transport, 4 runs (14 atoms): from 5 s (8 bands, 154 irreducible k-points) to 9 s (8 bands, 980 irreducible k-points) on 4 vCPUs (AMD EPYC), summing to 27 s.", "Together these used 53 vCPU-minutes."]}}